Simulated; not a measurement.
{"formula": "Ag2Cr3SbS8", "space_group": "R-3m", "property": "a calculation that gave no result", "of": {"calculation": "the electrons' response", "settings": {"functional": "hse06"}}, "method": {"name": "the electrons' response in HSE06, for the crystal as relaxed in r²SCAN", "program": "dft"}, "notes": ["The remaining notes are on the crystal's structure and ground state.", "r²SCAN can choose the wrong magnetic order, or give one to a crystal that really has none."], "caution": "The crystal's structure or ground state is in some doubt; see the notes after the results.", "structure": {"cell": {"a": 7.252, "c": 18.098}, "sites": [["Ag", "6c", 0, 0, 0.3672], ["Cr", "9d", 0.5, 0, 0.5], ["Sb", "3a", 0, 0, 0], ["S", "6c", 0, 0, 0.2333], ["S", "18h", 0.1538, 0.8462, 0.0916]], "relaxed_in": "r²SCAN", "starting_structure": "a guess, made by putting other elements into another crystal's structure, and relaxing or resizing it with learned potentials"}, "ground_state": {"method": "r²SCAN", "program": "dft", "energy_above_hull_meV_per_atom": 0, "magnetic_order": "antiferromagnetic"}, "notes_on_the_results": {"notes": ["It was stopped before it finished.", "The remaining notes are on the crystal's structure and ground state.", "The ground state's band edges weren't searched for again with spin–orbit coupling, so its gap with that may be too wide.", "Calculated moments can open a gap as narrow as this crystal's in one that is really a metal, as r²SCAN's do in TaSe₂, though a real gap may also be wider."]}, "run_times": {"this_calculation": ["HSE06 single point (28 atoms, 25 k-points, spin-polarised): 2.1 min on 16 vCPUs (Intel Xeon).", "HSE06 DFPT permittivity and Born charges with their ground state, unfinished (28 atoms, 25 k-points, spin-polarised): 10 h on 32 vCPUs (Intel Xeon).", "Together these used 321 vCPU-hours."]}}